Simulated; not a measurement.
{"reaction": "Sn(CH3)2Cl2 + HCl → Sn(CH3)Cl3 + CH4", "what": "Protolysis in the gas: the Cl of HCl takes the place of CH3 on Sn, and that leaves with its H.", "about": "One reaction of two uncharged molecules in the gas. The first is a precursor for atomic layer or chemical vapour deposition, a fragment of one or the product of its earlier exchanges, and the other a co-reactant, etchant, by-product or radical that it may meet. Such reactions run where doses overlap, and are only analogues of those on a surface. The reaction was listed by rule, so the same pair may react faster in another way, and its molecules may never have been made. Each is taken as a monomer, though some, such as BH3 and many of Al's, dimerise. Formulas show which atoms are joined, and no multiple bonds.", "method": {"program": "PySCF 2.15.1, in Gaussian basis sets with density fitting. Elements beyond Kr have scalar-relativistic core potentials, and lighter ones no relativity.", "search": "The learned potential OrbMol-v2 searched each molecule's shapes, conformers and spins. It sought the path from random guesses with the bonds half made, and by drawing the free molecules together, and followed each saddle down on both sides. Isomers of one complex are taken to interconvert freely.", "structures": "The lowest few forms of each molecule and the lowest path's saddles were relaxed in ωB97X-D3(BJ), in def2-TZVP with def2-SVP on C and H. So were that path's intermediates, and the reactants' complex and the deepest one where the potential binds them by over 34 kJ/mol, in one whole spin. That functional also gave the harmonic vibrations (by finite differences), the dipoles, the Mayer bond orders and the Hirshfeld charges, whose free atoms are spherical, spin-restricted Hartree–Fock ones.", "energies": "Single points on those structures in def2-TZVPD, with no counterpoise correction. ωB97M-V is the main method, and each molecule has the spin that is lowest in it. Open shells are unrestricted, and so is a singlet saddle, pair's complex or molecule with a partly filled d shell, where ωB97X-D3(BJ) finds that lower. Those states were tested for stability only in that functional, from which the others start. The d⁰ molecules of Cr, Ru and Os were tested too, unless a doubt says otherwise, but are taken as open shells only where all four functionals prefer that by 8 kJ/mol or more, since exact exchange favours it. Other singlet molecules are restricted and untested. r²SCAN has no exact exchange, and usually puts barriers too low. Spin–orbit coupling is left out, but for the levels of free O, OH and halogen atoms, which are from separate first-order PBE0 runs in our DFT code.", "CCSD(T)": "On restricted Hartree–Fock orbitals with a frozen core, in def2-TZVPP, plus MP2's change on going to def2-QZVPP. It isn't extrapolated to a complete basis. Transition metals' outer s and p shells, and the d shells of Ga to Br and In to I, are correlated in these valence bases with no counterpoise correction, which overbinds their saddles and complexes (by up to 26 kJ/mol, or 39%, in a few tests in MP2).", "thermal_terms": "Ideal gases at 1 bar, of rigid rotors with unscaled harmonic vibrations, each in one conformer. The entropy of modes under about 100 cm⁻¹ is damped by Grimme's formula. All the methods share these terms.", "rates": "Transition-state theory from the free reactants over each saddle, with Eckart's tunnelling. That is in series with their meeting, as hard spheres 5 Å across, and with the products' parting, by detailed balance with such a meeting (or for a single product, with its falling apart at kT/h). They're forward rates, in the limit of high pressure, with any complex in a steady state. An error of 10 kJ/mol changes one eightfold at 300 °C. The shared entropies' error can be tenfold too, and isn't in the spread."}, "known_errors": ["Against measurements on small molecules, ωB97M-V missed three of our five marks. Its reaction enthalpies are off by 7 kJ/mol on average (8%) in 27 cases with no transition metal, which passed, and by 20 (24%) in 14 with one, which missed. Its 16 rates of abstraction are off threefold on average, which passed. Its 12 other rates are off twentyfold, and their changes between like cases by 106%, which missed. The worst are its only two of transition metals: Ti(NMe2)4 with NH3 is ten million times too slow, for no known reason, and Fe(CO)4 with H2, which changes spin, 20,000 times too fast. Its 20 activation energies are off by 7 kJ/mol (42%), which missed. In that order CCSD(T), which lacks that Ti case, is off by 6%, 16%, elevenfold, eightfold and 21%. Four more cases have no calculated rate. Nearly all the rates are of silanes and germanes, and none is of Mo, W, Ru, Rh or Ir, nor of an exchange between centres, a silylation, an addition to an oxo or a transfer of O.", "In 47 random cases with a rate, most of them small, a separate search from other random starts gave one over ten times higher in 1 (2%), by 300,000 times, and over ten times lower in 2.", "DFT refines only the potential's lowest saddle for a stage, unless that fails. "], "molecules": {"Sn(CH3)2Cl2": {"spin": "singlet", "reacting_bonds": ["Sn–C 2.11 Å, order 1.07"], "charges_e": ["Sn +0.55"], "dipole_D": 3.88, "symmetry_number": 2}, "HCl": {"spin": "singlet", "reacting_bonds": ["H–Cl 1.28 Å, order 0.99"], "dipole_D": 1.26, "symmetry_number": 1}, "Sn(CH3)Cl3": {"spin": "singlet", "reacting_bonds": ["Sn–Cl 2.30 Å, order 1.00"], "charges_e": ["Sn +0.56"], "dipole_D": 3.38, "symmetry_number": 3}, "CH4": {"spin": "singlet", "reacting_bonds": ["H–C 1.10 Å, order 1.00"], "dipole_D": 0.0, "symmetry_number": 12}}, "reaction_enthalpy_at_298_K_kJ_mol": {"ωB97M-V": -89.8, "PW6B95-D3(BJ)": -95.8, "PBE0-D3(BJ)": -90.8, "r²SCAN-D4": -96.1, "CCSD(T)": -86.9, "range": "9.2 kJ/mol, 10% of their mean size", "signs": "agree"}, "of_which_zero_point_kJ_mol": 7.9, "reaction_entropy_at_298_K_J_mol_K": -13.0, "ωB97M-V_reaction_free_energy_at_1_bar_kJ_mol": {"100 °C": -85.0, "200 °C": -83.6, "300 °C": -81.9, "400 °C": -80.1}, "paths": [{"whole_spin": "singlet", "tries": 192, "path": "The lowest found. A lower one may exist.", "stages": [{"saddle_between": "the reactants' complex and the products' complex, by descents in DFT", "imaginary_mode_cm-1": "1159i", "enthalpy_over_the_free_reactants_at_298_K_kJ_mol": {"ωB97M-V": 116.8, "PW6B95-D3(BJ)": 111.0, "PBE0-D3(BJ)": 100.2, "r²SCAN-D4": 92.1, "CCSD(T)": 122.3, "range": "30.2 kJ/mol, 28% of their mean size", "signs": "agree"}, "of_which_zero_point_kJ_mol": 0.6, "entropy_at_298_K_J_mol_K": -145.6, "parting": ["Sn–C 2.29 Å, order 0.68", "H–Cl 1.63 Å, order 0.42"], "forming": ["Sn–Cl 2.75 Å, order 0.44", "H–C 1.36 Å, order 0.41"], "charge_on_the_first_reactants_atoms_e": 0.18, "structure_Å": "Sn 0.00 0.00 0.00; C 0.83 -0.93 -1.69; H 0.28 -0.59 -2.57; H 1.89 -0.65 -1.76; H 0.70 -2.01 -1.58; C -1.74 1.48 -0.09; H -1.34 2.14 -0.88; H -2.84 1.47 -0.22; H -1.55 1.89 0.91; Cl 1.45 1.81 0.38; Cl -0.02 -0.96 2.08; Cl -2.28 -1.40 -0.63; H -2.06 0.18 -0.34"}]}], "rates": {"°C": [100, 200, 300, 400], "log10_rate_constant_cm3_per_molecule_and_s": {"ωB97M-V": [-29.9, -26.5, -24.1, -22.4], "PW6B95-D3(BJ)": [-29.1, -25.8, -23.6, -22.0], "PBE0-D3(BJ)": [-27.6, -24.6, -22.6, -21.2], "r²SCAN-D4": [-26.5, -23.7, -21.9, -20.5], "CCSD(T)": [-30.7, -27.1, -24.6, -22.9], "range": [4.2, 3.4, 2.7, 2.4]}, "ωB97M-V_log10_chance_per_collision": [-20.5, -17.1, -14.8, -13.2], "ωB97M-V_limited_at_300_°C_by": "a saddle", "ωB97M-V_tunnelling_factor_at_the_highest_saddle": [2.7, 1.8, 1.5, 1.3]}, "run_times": ["search over shapes, conformers and spins, with the learned potential OrbMol-v2, 4 runs (2 to 11 atoms): 9 to 28 s each on 4 vCPUs (AMD EPYC, Intel Xeon).", "ωB97X-D3(BJ) relaxations and vibrations, and single points in four functionals, in PySCF, 2 runs (8 to 11 atoms): 223 to 289 s each on 8 vCPUs (AMD EPYC, Intel Xeon).", "ωB97X-D3(BJ) relaxations and vibrations, and single points in four functionals, in PySCF, 2 runs (2 to 5 atoms): 8 to 15 s each on 4 vCPUs (AMD EPYC).", "search for a reaction's path, with the learned potential OrbMol-v2, 2 runs (13 atoms): 258 to 440 s each on 16 vCPUs (AMD EPYC).", "ωB97X-D3(BJ) saddle search and vibrations, and single points in four functionals, in PySCF (13 atoms): 1,640 s on 8 vCPUs (AMD EPYC).", "CCSD(T) in a triple-zeta basis, and MP2 in that and a quadruple-zeta one, in PySCF, 2 runs (11 to 13 atoms): 946 to 1,889 s each on 16 vCPUs (AMD EPYC).", "CCSD(T) in a triple-zeta basis, and MP2 in that and a quadruple-zeta one, in PySCF, 2 runs (2 to 5 atoms): 4 to 7 s each on 4 vCPUs (AMD EPYC).", "CCSD(T) in a triple-zeta basis, and MP2 in that and a quadruple-zeta one, in PySCF (8 atoms): 520 s on 8 vCPUs (AMD EPYC)."]}